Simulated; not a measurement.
{"formula": "Ra2Au", "space_group": "Pnnm", "property": "plasma frequency and Fermi velocity", "method": {"name": "r²SCAN", "program": "The DFT code and BoltzTraP2 26.3.1", "known_error": "In our tests on 28 metals, its plasma frequencies missed the measured ones by 13% in the median and were mostly too high, most of all in the magnets Fe and FeSn, at 1.7 and 2.6 times the measured."}, "notes": ["BoltzTraP2 interpolated the bands from 287 irreducible k-points. The sums over the Fermi surface are at 300 K, without spin–orbit coupling. The plasma frequency is Drude's, unscreened. All electrons are taken to have one mean free path λ, which isn't calculated. Correlations that make electrons heavier are left out.", "The remaining notes are on the crystal's structure and ground state.", "Nearly all the compounds of Ra from which the hull is built are copies of like elements' compounds, so a missing competing phase is likelier than usual."], "values": {"plasma_frequency_eV": 2.56, "rms_fermi_velocity_1e5_m_per_s": 4.17, "resistivity_times_mean_free_path_1e-16_ohm_m2": 33.8, "lowest_plasma_frequency_eV": 2.02, "highest_plasma_frequency_eV": 2.89, "resistivity_times_mean_free_path_along_best_axis_1e-16_ohm_m2": 29.3, "resistivity_times_mean_free_path_along_worst_axis_1e-16_ohm_m2": 48.5}, "structure": {"cell": {"a": 7.928, "b": 8.135, "c": 4.968}, "sites": [["Ra", "4g", 0.2808, 0.315, 0], ["Au", "2a", 0, 0, 0]], "relaxed_in": "r²SCAN", "starting_structure": "a guess, made by putting other elements into another crystal's structure, with its cell estimated from like compounds, by learned potentials and a fit to DFT's volumes"}, "ground_state": {"method": "r²SCAN", "program": "dft", "energy_above_hull_meV_per_atom": 0, "magnetic_order": "none"}, "notes_on_the_results": {"notes": ["The plasma frequency is 2.89 eV along b, 2.70 along a and 2.02 along c, with a root mean square of 2.56. On their own k-mesh, these sums have 0.77 states per eV and atom at the Fermi level.", "The resistivity times λ is 29.3 × 10⁻¹⁶ Ω m² along b, 29.4 along a and 48.5 along c, with a harmonic mean of 33.8."]}, "run_times": {"this_property": ["r²SCAN single point with band energies (6 atoms, 144 k-points, bands at 52 k-points): 38 s on 4 vCPUs (Intel Xeon).", "r²SCAN single point with band energies, 4 runs (6 atoms, 144 k-points): from 26 s (bands at 125 k-points) to 57 s (bands at 320 k-points) on 16 vCPUs (Intel Xeon), summing to 2.6 min.", "BoltzTraP2, band interpolation and Boltzmann transport, 3 runs (6 atoms, 4 bands): from 2 s (52 irreducible k-points) to 3 s (287 irreducible k-points) on 4 vCPUs (AMD EPYC), summing to 8 s.", "Together these used 45 vCPU-minutes."]}}